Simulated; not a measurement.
{"series": "Thermal ALD from WF6 and Si2H6", "what_changes": "the film or its face", "about": "These values are gathered from the members' own records, and the series may have further members that aren't given here. A pair of members is compared in the methods that have both. The methods disagree on it if two put it in opposite orders, each by more than any stated margin, and it's otherwise too close to tell if one is within that margin. Signs are counted likewise. A percentage is null where the mean size is within the margin. Agreement between methods doesn't show that they're right.", "quantities": [{"quantity": "the lowest temperature at which the film grows, limited or not, in K", "methods_and_checks": ["Our own mean-field simulations of thermal ALD on one face of the film, every 25 °C from 50 to 650 °C, with rate constants from plane-wave DFT: rev-vdW-DF2's structures and vibrations, and each functional's single points. The model has only the film's own surface and buries free carbon only where a quantity says so, so it can miss the decomposition that ends a real window. It assumes that by-products never return, so that an uphill cycle can run, that a dose of Si or B limits itself, and that just one layer of a compound film can react in a cycle, and mixes freely. It also assumes that H and a co-reactant's own species don't crowd the precursor's, though in DFT's layers they do. Many windows rest on that, so a note gives rev-vdW-DF2's value with shared crowding where it differs. Each cycle has its own list of steps, whose choice can change a carbon-bearing precursor's growth hundreds of times, and decide whether there is any. A full layer can jam, since a step's products need their whole size in it, which can give a false lack of growth. Growth can be very sensitive to those sizes: making one residue 7% smaller cut one cycle's a hundredfold, and giving fragments that differ only in H their own sizes, in place of one, moved some onsets by over 200 K, in several functionals alike. Growth counts as the film's where it's near its composition, the precursor doesn't go on depositing with its residues, and no one foreign solid stays favoured, with over one atom a nm² of its foreign elements on the face, through all the doses (in unlimited growth, the precursor's) of the last cycle, or of most of the last ones where they swing. One usually is after some dose, so a real film may be impure. Growth doesn't count as self-limited where a longer dose of the precursor, or of a co-reactant with Al or Zn, was found to raise the deposit steeply, to several layers. All four functionals put every checked deposition from a halide, a carbonyl or RuO4 too far uphill, by about half of its enthalpy's mean size, so a lack of growth, or etching, may be false even where they agree. This model missed our pass mark against published processes (70% of each outcome right, and temperatures within 50 K, better than guessing their median and 75% in order). So did an earlier version, whose cases guided its changes. It ran at its own doses, on flat faces, and is fitted to no case, but wasn't built blind to any. Growth counted, self-limited or not, at any temperature that the paper tried, unless one foreign solid stayed favoured. The figures are rev-vdW-DF2's. Its new cases are too few for a pass. Of 6 processes that grew the metal, it grew it in 3, but all of those are just old cases with one more dose. In 6 that grew an oxide or a nitride, it grew no metal, but nothing else either. For 7 precursors, its temperatures of decomposition were a mean 219 K from the published ones (42% of the absolute temperature; +162 K with its sign), or 120 K (23%; +40 K) if their carbon can become graphite, against 85 K for guessing their median. Many of the published ones are only upper bounds, and one is disputed. On the old cases, which are no test of the changes, it grew the metal in 19 of the 24 that did (RPBE in 4, and rev-vdW-DF2 in 2 if every adsorbate crowds every other), and wrongly in 3 of the 11 that didn't. It was off by 78 K (16%; +58 K) in 18 lowest reported temperatures of growth, against 47 K for guessing, and by 267 K (50%; +255 K) in 8 of decomposition, or 126 K (24%; +37 K) with graphite, against 86 K. Temperatures outside 50 to 650 °C count as those ends, and without graphite 9 of the 15 precursors didn't decompose below 650 °C. Most of the processes that grew the metal burn the ligands of Ru, Rh or Ir, and none confirms the model's growth from a chloride, or of a silicide or an aluminide. The model also missed our pass mark on published processes for Co, Cu, Ni, Pt, W and four nitrides, with no silicide or aluminide among them. They were listed beforehand, but the model was then changed after runs on closely related cycles, and a few weren't calculated. In rev-vdW-DF2 it grew the metal in 13 of 15 that did (7 if every adsorbate crowds every other, and 4 in RPBE), though two of those were only a Cu precursor's own decomposition. The count stayed at 13 until more of nitrogen's steps were added, which made it 14, but that came after these results had been seen, so the gain is no test. It grew the metal in just 2 of 12 more that had been set aside as poorer tests. It grew a conducting nitride in 2 of 10 that did, and only from 450 °C. Of 28 that gave an oxide, another nitride or nothing, it wrongly grew the conductor in 11 (4 with that crowding), and nothing in 14. With O₂ or O₃ as the only co-reactant, all 12 processes of Co, Cu, Ni and W really gave oxides, but it gave the metal in 7. It was off by a mean 122 K (23% of the absolute temperature; +89 K with its sign) in 11 lowest reported temperatures of growth, most of all on the nitrides, against 79 K for guessing their median. In 11 temperatures of decomposition, many only bounds and none on Cu or Ni, it was off by 264 K (51%; +264 K), or 135 K (26%; +84 K) with graphite, against 66 K. Those figures count as 650 °C the 2 that didn't grow below that, and the 7 that didn't decompose (1 with graphite)."], "members": [{"member": "W(110)", "note": "With shared crowding, none. The cycles already deposit from 348 K in rev-vdW-DF2 (solid WSi2), 398 K in r²SCAN+rVV10 (solid WSi2), 348 K in optB88-vdW (solid WSi2) and 373 K in RPBE (solid WSi2), and only the favouring of that solid keeps this from counting. How much of it would form wasn't calculated. At 275 °C rev-vdW-DF2 favours solid WSi2 after Si2H6, by 0.56 eV an atom. The model keeps such atoms on top, for another dose to remove, so a real film may be less pure, or that solid. ", "rev-vdW-DF2": 398.0, "r²SCAN+rVV10": 448.0, "optB88-vdW": 398.0, "RPBE": 423.0}, {"member": "tetragonal WSi₂(112)", "note": "With shared crowding, 623 K. In rev-vdW-DF2 at 325 to 400 °C a dose converts or removes nearly all of the main solid in the one layer within reach, so with a deeper reach it might go on. Near or below the simulated amounts of F* and Si*, DFT's layers rebuild the face or react, so their saturation is unsure, and a real face may go on reacting.", "rev-vdW-DF2": 523.0, "r²SCAN+rVV10": 598.0, "optB88-vdW": 548.0, "RPBE": 723.0}], "agreement": {"margin": 25.0, "all methods but RPBE": {"on_each_member's_sign": {"agree": 2, "disagree": 0}, "on_each_pair's_order": {"agree": 1, "disagree": 0}}, "all methods": {"on_each_member's_sign": {"agree": 2, "disagree": 0}, "on_each_pair's_order": {"agree": 1, "disagree": 0}}, "r²SCAN+rVV10 against rev-vdW-DF2": {"on_each_member's_sign": {"agree": 2, "disagree": 0}, "on_each_pair's_order": {"agree": 1, "disagree": 0}, "mean_difference": 62.5, "mean_absolute_difference_as_percent_of_the_mean_size": 13.6, "mean_absolute_difference_in_changes_between_members_as_percent_of_their_mean_size": 20.0}, "optB88-vdW against rev-vdW-DF2": {"on_each_member's_sign": {"agree": 2, "disagree": 0}, "on_each_pair's_order": {"agree": 1, "disagree": 0}, "mean_difference": 12.5, "mean_absolute_difference_as_percent_of_the_mean_size": 2.7, "mean_absolute_difference_in_changes_between_members_as_percent_of_their_mean_size": 20.0}, "RPBE against rev-vdW-DF2": {"on_each_member's_sign": {"agree": 2, "disagree": 0}, "on_each_pair's_order": {"agree": 1, "disagree": 0}, "mean_difference": 112.0, "mean_absolute_difference_as_percent_of_the_mean_size": 24.4, "mean_absolute_difference_in_changes_between_members_as_percent_of_their_mean_size": 140.0}}}, {"quantity": "the width of the film's window of self-limited growth up to 400 °C, in K (25 for each temperature in it)", "methods_and_checks": ["Our own mean-field simulations of thermal ALD on one face of the film, every 25 °C from 50 to 650 °C, with rate constants from plane-wave DFT: rev-vdW-DF2's structures and vibrations, and each functional's single points. The model has only the film's own surface and buries free carbon only where a quantity says so, so it can miss the decomposition that ends a real window. It assumes that by-products never return, so that an uphill cycle can run, that a dose of Si or B limits itself, and that just one layer of a compound film can react in a cycle, and mixes freely. It also assumes that H and a co-reactant's own species don't crowd the precursor's, though in DFT's layers they do. Many windows rest on that, so a note gives rev-vdW-DF2's value with shared crowding where it differs. Each cycle has its own list of steps, whose choice can change a carbon-bearing precursor's growth hundreds of times, and decide whether there is any. A full layer can jam, since a step's products need their whole size in it, which can give a false lack of growth. Growth can be very sensitive to those sizes: making one residue 7% smaller cut one cycle's a hundredfold, and giving fragments that differ only in H their own sizes, in place of one, moved some onsets by over 200 K, in several functionals alike. Growth counts as the film's where it's near its composition, the precursor doesn't go on depositing with its residues, and no one foreign solid stays favoured, with over one atom a nm² of its foreign elements on the face, through all the doses (in unlimited growth, the precursor's) of the last cycle, or of most of the last ones where they swing. One usually is after some dose, so a real film may be impure. Growth doesn't count as self-limited where a longer dose of the precursor, or of a co-reactant with Al or Zn, was found to raise the deposit steeply, to several layers. All four functionals put every checked deposition from a halide, a carbonyl or RuO4 too far uphill, by about half of its enthalpy's mean size, so a lack of growth, or etching, may be false even where they agree. This model missed our pass mark against published processes (70% of each outcome right, and temperatures within 50 K, better than guessing their median and 75% in order). So did an earlier version, whose cases guided its changes. It ran at its own doses, on flat faces, and is fitted to no case, but wasn't built blind to any. Growth counted, self-limited or not, at any temperature that the paper tried, unless one foreign solid stayed favoured. The figures are rev-vdW-DF2's. Its new cases are too few for a pass. Of 6 processes that grew the metal, it grew it in 3, but all of those are just old cases with one more dose. In 6 that grew an oxide or a nitride, it grew no metal, but nothing else either. For 7 precursors, its temperatures of decomposition were a mean 219 K from the published ones (42% of the absolute temperature; +162 K with its sign), or 120 K (23%; +40 K) if their carbon can become graphite, against 85 K for guessing their median. Many of the published ones are only upper bounds, and one is disputed. On the old cases, which are no test of the changes, it grew the metal in 19 of the 24 that did (RPBE in 4, and rev-vdW-DF2 in 2 if every adsorbate crowds every other), and wrongly in 3 of the 11 that didn't. It was off by 78 K (16%; +58 K) in 18 lowest reported temperatures of growth, against 47 K for guessing, and by 267 K (50%; +255 K) in 8 of decomposition, or 126 K (24%; +37 K) with graphite, against 86 K. Temperatures outside 50 to 650 °C count as those ends, and without graphite 9 of the 15 precursors didn't decompose below 650 °C. Most of the processes that grew the metal burn the ligands of Ru, Rh or Ir, and none confirms the model's growth from a chloride, or of a silicide or an aluminide. The model also missed our pass mark on published processes for Co, Cu, Ni, Pt, W and four nitrides, with no silicide or aluminide among them. They were listed beforehand, but the model was then changed after runs on closely related cycles, and a few weren't calculated. In rev-vdW-DF2 it grew the metal in 13 of 15 that did (7 if every adsorbate crowds every other, and 4 in RPBE), though two of those were only a Cu precursor's own decomposition. The count stayed at 13 until more of nitrogen's steps were added, which made it 14, but that came after these results had been seen, so the gain is no test. It grew the metal in just 2 of 12 more that had been set aside as poorer tests. It grew a conducting nitride in 2 of 10 that did, and only from 450 °C. Of 28 that gave an oxide, another nitride or nothing, it wrongly grew the conductor in 11 (4 with that crowding), and nothing in 14. With O₂ or O₃ as the only co-reactant, all 12 processes of Co, Cu, Ni and W really gave oxides, but it gave the metal in 7. It was off by a mean 122 K (23% of the absolute temperature; +89 K with its sign) in 11 lowest reported temperatures of growth, most of all on the nitrides, against 79 K for guessing their median. In 11 temperatures of decomposition, many only bounds and none on Cu or Ni, it was off by 264 K (51%; +264 K), or 135 K (26%; +84 K) with graphite, against 66 K. Those figures count as 650 °C the 2 that didn't grow below that, and the 7 that didn't decompose (1 with graphite)."], "members": [{"member": "W(110)", "note": "With shared crowding, 0 K. At 275 °C rev-vdW-DF2 favours solid WSi2 after Si2H6, by 0.56 eV an atom. The model keeps such atoms on top, for another dose to remove, so a real film may be less pure, or that solid. ", "rev-vdW-DF2": 300.0, "r²SCAN+rVV10": 250.0, "optB88-vdW": 300.0, "RPBE": 275.0}, {"member": "tetragonal WSi₂(112)", "note": "With shared crowding, 50 K. In rev-vdW-DF2 at 325 to 400 °C a dose converts or removes nearly all of the main solid in the one layer within reach, so with a deeper reach it might go on. Near or below the simulated amounts of F* and Si*, DFT's layers rebuild the face or react, so their saturation is unsure, and a real face may go on reacting.", "rev-vdW-DF2": 175.0, "RPBE": 0.0}]}]}